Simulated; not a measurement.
{"series": "Diffusion of the Ru vacancy along interfaces of RuAl (CsCl type)", "what_changes": "the liner or cap", "about": "These values are gathered from the members' own records, and the series may have further members that aren't given here. A pair of members is compared in the methods that have both. The methods disagree on it if two put it in opposite orders, each by more than any stated margin, and it's otherwise too close to tell if one is within that margin. Signs are counted likewise. A percentage is null where the mean size is within the margin. Agreement between methods doesn't show that they're right.", "quantities": [{"quantity": "migration barrier in the easiest direction, in eV", "methods_and_checks": [{"for": ["coincidence interface of RuAl(110) with N-terminated TiN(111)", "coincidence interface of RuAl(110) with O-terminated α-quartz SiO2(0001)", "coincidence interface of RuAl(110) with Si-terminated 3C-SiC(111)", "coincidence interface of RuAl(110) with Ta-terminated WC-type TaN(0001)", "coincidence interface of RuAl(110) with Ti(0001)", "coincidence interface of RuAl(110) with Ti-terminated TiN(111)"], "about": "r²SCAN forms and saddles in the DFT code, from a learned potential's search, with the other methods as single points on those structures, scaled to their own lattices. They're at 0 K, with one defect in a small periodic cell. Each migration barrier counts from the lowest state in its own cell, so an interface that binds the mover can have a higher one than the crystal and still carry more. A migration barrier leaves out the cost of forming the defect. Antisites weren't sought beside a guest, while one of the host's own defects stands for any small group that was found with that atom less or more. Guests weren't tried inside the liner or cap. This sort missed its lab check, of activation energies along wires' interfaces. Differences between liners or caps were off by 0.39 eV, or 128% of their measured size. Real liners and caps are often amorphous, and ours are crystals."}, {"for": ["coincidence interface of RuAl(110) with hcp Co(0001)"], "about": "Each migration barrier counts from the lowest state in its own cell, so an interface that binds the mover can have a higher one than the crystal and still carry more. A migration barrier leaves out the cost of forming the defect. Antisites weren't sought beside a guest, while one of the host's own defects stands for any small group that was found with that atom less or more. Guests weren't tried inside the liner or cap. This sort missed its lab check, of activation energies along wires' interfaces. Differences between liners or caps were off by 0.39 eV, or 128% of their measured size. Real liners and caps are often amorphous, and ours are crystals."}], "members": [{"member": "coincidence interface of RuAl(110) with N-terminated TiN(111)", "r²SCAN": 2.71, "PBEsol": 2.82, "RPBE": 2.46}, {"member": "coincidence interface of RuAl(110) with O-terminated α-quartz SiO2(0001)", "note": "For the Ru vacancy, at the interface: in r²SCAN, the cell without the defect is magnetic, which may be an artefact. For the Ru vacancy, at the interface: the final single point at its lowest form is magnetic, which lowers it by 0.09 eV in r²SCAN, and it wasn't relaxed in that state. For the Ru vacancy, at the interface: the final single point at its highest point along [1-10] is magnetic, which lowers it by 0.08 eV in r²SCAN, and it wasn't relaxed in that state. For the Ru vacancy, at the interface: its highest hop along [1-10] moves 3 atoms at once, by 6.9 Å in all, in a cell only 8.4 Å wide, so its barrier may depend on that width. The clean interface already has Ru on sites of the crystal's Al (2.4 to 2.6 Å from the plane). Sites here are named by their atoms in the clean cell. So a guest or vacancy in such an atom's place is really on the other sublattice, and its binding includes that antisite's removal, while the other element in its place restores the crystal's order.", "r²SCAN": 2.69, "PBEsol": 2.8, "RPBE": 2.52}, {"member": "coincidence interface of RuAl(110) with Si-terminated 3C-SiC(111)", "r²SCAN": 2.83, "PBEsol": 2.91, "RPBE": 2.66}, {"member": "coincidence interface of RuAl(110) with Ta-terminated WC-type TaN(0001)", "r²SCAN": 2.04, "PBEsol": 2.12, "RPBE": 1.88}, {"member": "coincidence interface of RuAl(110) with Ti(0001)", "r²SCAN": 2.04, "PBEsol": 2.16, "RPBE": 1.92}, {"member": "coincidence interface of RuAl(110) with Ti-terminated TiN(111)", "r²SCAN": 2.32, "PBEsol": 2.42, "RPBE": 2.17}, {"member": "coincidence interface of RuAl(110) with hcp Co(0001)"}]}, {"quantity": "segregation energy of the lowest state, in eV (negative where it's bound)", "methods_and_checks": [{"for": ["coincidence interface of RuAl(110) with N-terminated TiN(111)", "coincidence interface of RuAl(110) with O-terminated α-quartz SiO2(0001)", "coincidence interface of RuAl(110) with Si-terminated 3C-SiC(111)", "coincidence interface of RuAl(110) with Ta-terminated WC-type TaN(0001)", "coincidence interface of RuAl(110) with Ti(0001)", "coincidence interface of RuAl(110) with Ti-terminated TiN(111)"], "about": "r²SCAN forms and saddles in the DFT code, from a learned potential's search, with the other methods as single points on those structures, scaled to their own lattices. They're at 0 K, with one defect in a small periodic cell. Each migration barrier counts from the lowest state in its own cell, so an interface that binds the mover can have a higher one than the crystal and still carry more. A migration barrier leaves out the cost of forming the defect. Antisites weren't sought beside a guest, while one of the host's own defects stands for any small group that was found with that atom less or more. Guests weren't tried inside the liner or cap. This sort missed its lab check, of activation energies along wires' interfaces. Differences between liners or caps were off by 0.39 eV, or 128% of their measured size. Real liners and caps are often amorphous, and ours are crystals. "}, {"for": ["coincidence interface of RuAl(110) with hcp Co(0001)"], "about": "Each migration barrier counts from the lowest state in its own cell, so an interface that binds the mover can have a higher one than the crystal and still carry more. A migration barrier leaves out the cost of forming the defect. Antisites weren't sought beside a guest, while one of the host's own defects stands for any small group that was found with that atom less or more. Guests weren't tried inside the liner or cap. This sort missed its lab check, of activation energies along wires' interfaces. Differences between liners or caps were off by 0.39 eV, or 128% of their measured size. Real liners and caps are often amorphous, and ours are crystals. "}], "members": [{"member": "coincidence interface of RuAl(110) with N-terminated TiN(111)", "r²SCAN": -2.06, "PBEsol": -1.91, "RPBE": -1.88}, {"member": "coincidence interface of RuAl(110) with O-terminated α-quartz SiO2(0001)", "note": "For the Ru vacancy, at the interface: in r²SCAN, the cell without the defect is magnetic, which may be an artefact. For the Ru vacancy, at the interface: the final single point at its lowest form is magnetic, which lowers it by 0.09 eV in r²SCAN, and it wasn't relaxed in that state. For the Ru vacancy, at the interface: the final single point at its highest point along [1-10] is magnetic, which lowers it by 0.08 eV in r²SCAN, and it wasn't relaxed in that state. For the Ru vacancy, at the interface: its highest hop along [1-10] moves 3 atoms at once, by 6.9 Å in all, in a cell only 8.4 Å wide, so its barrier may depend on that width. The clean interface already has Ru on sites of the crystal's Al (2.4 to 2.6 Å from the plane). Sites here are named by their atoms in the clean cell. So a guest or vacancy in such an atom's place is really on the other sublattice, and its binding includes that antisite's removal, while the other element in its place restores the crystal's order.", "r²SCAN": -2.66, "PBEsol": -2.63, "RPBE": -2.65}, {"member": "coincidence interface of RuAl(110) with Si-terminated 3C-SiC(111)", "r²SCAN": -0.92, "PBEsol": -0.92, "RPBE": -0.88}, {"member": "coincidence interface of RuAl(110) with Ta-terminated WC-type TaN(0001)", "r²SCAN": -0.23, "PBEsol": -0.32, "RPBE": -0.23}, {"member": "coincidence interface of RuAl(110) with Ti(0001)", "r²SCAN": -0.15, "PBEsol": -0.18, "RPBE": -0.15}, {"member": "coincidence interface of RuAl(110) with Ti-terminated TiN(111)", "r²SCAN": -0.32, "PBEsol": -0.38, "RPBE": -0.32}, {"member": "coincidence interface of RuAl(110) with hcp Co(0001)"}]}, {"quantity": "migration barrier in the easiest direction less the perfect crystal's, in eV", "methods_and_checks": [{"for": ["coincidence interface of RuAl(110) with N-terminated TiN(111)", "coincidence interface of RuAl(110) with O-terminated α-quartz SiO2(0001)", "coincidence interface of RuAl(110) with Si-terminated 3C-SiC(111)", "coincidence interface of RuAl(110) with Ta-terminated WC-type TaN(0001)", "coincidence interface of RuAl(110) with Ti(0001)", "coincidence interface of RuAl(110) with Ti-terminated TiN(111)"], "about": "r²SCAN forms and saddles in the DFT code, from a learned potential's search, with the other methods as single points on those structures, scaled to their own lattices. They're at 0 K, with one defect in a small periodic cell. Each migration barrier counts from the lowest state in its own cell, so an interface that binds the mover can have a higher one than the crystal and still carry more. A migration barrier leaves out the cost of forming the defect. Antisites weren't sought beside a guest, while one of the host's own defects stands for any small group that was found with that atom less or more. Guests weren't tried inside the liner or cap. This sort missed its lab check, of activation energies along wires' interfaces. Differences between liners or caps were off by 0.39 eV, or 128% of their measured size. Real liners and caps are often amorphous, and ours are crystals."}, {"for": ["coincidence interface of RuAl(110) with hcp Co(0001)"], "about": "Each migration barrier counts from the lowest state in its own cell, so an interface that binds the mover can have a higher one than the crystal and still carry more. A migration barrier leaves out the cost of forming the defect. Antisites weren't sought beside a guest, while one of the host's own defects stands for any small group that was found with that atom less or more. Guests weren't tried inside the liner or cap. This sort missed its lab check, of activation energies along wires' interfaces. Differences between liners or caps were off by 0.39 eV, or 128% of their measured size. Real liners and caps are often amorphous, and ours are crystals."}], "members": [{"member": "coincidence interface of RuAl(110) with N-terminated TiN(111)", "r²SCAN": 0.6, "PBEsol": 0.63, "RPBE": 0.49}, {"member": "coincidence interface of RuAl(110) with O-terminated α-quartz SiO2(0001)", "note": "For the Ru vacancy, at the interface: in r²SCAN, the cell without the defect is magnetic, which may be an artefact. For the Ru vacancy, at the interface: the final single point at its lowest form is magnetic, which lowers it by 0.09 eV in r²SCAN, and it wasn't relaxed in that state. For the Ru vacancy, at the interface: the final single point at its highest point along [1-10] is magnetic, which lowers it by 0.08 eV in r²SCAN, and it wasn't relaxed in that state. For the Ru vacancy, at the interface: its highest hop along [1-10] moves 3 atoms at once, by 6.9 Å in all, in a cell only 8.4 Å wide, so its barrier may depend on that width. The clean interface already has Ru on sites of the crystal's Al (2.4 to 2.6 Å from the plane). Sites here are named by their atoms in the clean cell. So a guest or vacancy in such an atom's place is really on the other sublattice, and its binding includes that antisite's removal, while the other element in its place restores the crystal's order.", "r²SCAN": 0.59, "PBEsol": 0.61, "RPBE": 0.56}, {"member": "coincidence interface of RuAl(110) with Si-terminated 3C-SiC(111)", "r²SCAN": 0.72, "PBEsol": 0.72, "RPBE": 0.69}, {"member": "coincidence interface of RuAl(110) with Ta-terminated WC-type TaN(0001)", "r²SCAN": -0.07, "PBEsol": -0.07, "RPBE": -0.08}, {"member": "coincidence interface of RuAl(110) with Ti(0001)", "r²SCAN": -0.07, "PBEsol": -0.03, "RPBE": -0.04}, {"member": "coincidence interface of RuAl(110) with Ti-terminated TiN(111)", "r²SCAN": 0.21, "PBEsol": 0.23, "RPBE": 0.21}, {"member": "coincidence interface of RuAl(110) with hcp Co(0001)"}]}, {"quantity": "activation energy of that mover's dilute flux in the easiest direction less the perfect crystal's, in eV (with the segregation energy counted)", "methods_and_checks": [{"for": ["coincidence interface of RuAl(110) with N-terminated TiN(111)", "coincidence interface of RuAl(110) with O-terminated α-quartz SiO2(0001)", "coincidence interface of RuAl(110) with Si-terminated 3C-SiC(111)", "coincidence interface of RuAl(110) with Ta-terminated WC-type TaN(0001)", "coincidence interface of RuAl(110) with Ti(0001)", "coincidence interface of RuAl(110) with Ti-terminated TiN(111)"], "about": "r²SCAN forms and saddles in the DFT code, from a learned potential's search, with the other methods as single points on those structures, scaled to their own lattices. They're at 0 K, with one defect in a small periodic cell. Each migration barrier counts from the lowest state in its own cell, so an interface that binds the mover can have a higher one than the crystal and still carry more. A migration barrier leaves out the cost of forming the defect. Antisites weren't sought beside a guest, while one of the host's own defects stands for any small group that was found with that atom less or more. Guests weren't tried inside the liner or cap. This sort missed its lab check, of activation energies along wires' interfaces. Differences between liners or caps were off by 0.39 eV, or 128% of their measured size. Real liners and caps are often amorphous, and ours are crystals. "}, {"for": ["coincidence interface of RuAl(110) with hcp Co(0001)"], "about": "Each migration barrier counts from the lowest state in its own cell, so an interface that binds the mover can have a higher one than the crystal and still carry more. A migration barrier leaves out the cost of forming the defect. Antisites weren't sought beside a guest, while one of the host's own defects stands for any small group that was found with that atom less or more. Guests weren't tried inside the liner or cap. This sort missed its lab check, of activation energies along wires' interfaces. Differences between liners or caps were off by 0.39 eV, or 128% of their measured size. Real liners and caps are often amorphous, and ours are crystals. "}], "members": [{"member": "coincidence interface of RuAl(110) with N-terminated TiN(111)", "r²SCAN": -1.45, "PBEsol": -1.29, "RPBE": -1.39}, {"member": "coincidence interface of RuAl(110) with O-terminated α-quartz SiO2(0001)", "note": "For the Ru vacancy, at the interface: in r²SCAN, the cell without the defect is magnetic, which may be an artefact. For the Ru vacancy, at the interface: the final single point at its lowest form is magnetic, which lowers it by 0.09 eV in r²SCAN, and it wasn't relaxed in that state. For the Ru vacancy, at the interface: the final single point at its highest point along [1-10] is magnetic, which lowers it by 0.08 eV in r²SCAN, and it wasn't relaxed in that state. For the Ru vacancy, at the interface: its highest hop along [1-10] moves 3 atoms at once, by 6.9 Å in all, in a cell only 8.4 Å wide, so its barrier may depend on that width. The clean interface already has Ru on sites of the crystal's Al (2.4 to 2.6 Å from the plane). Sites here are named by their atoms in the clean cell. So a guest or vacancy in such an atom's place is really on the other sublattice, and its binding includes that antisite's removal, while the other element in its place restores the crystal's order.", "r²SCAN": -2.08, "PBEsol": -2.02, "RPBE": -2.1}, {"member": "coincidence interface of RuAl(110) with Si-terminated 3C-SiC(111)", "r²SCAN": -0.19, "PBEsol": -0.2, "RPBE": -0.18}, {"member": "coincidence interface of RuAl(110) with Ta-terminated WC-type TaN(0001)", "r²SCAN": -0.3, "PBEsol": -0.38, "RPBE": -0.31}, {"member": "coincidence interface of RuAl(110) with Ti(0001)", "r²SCAN": -0.21, "PBEsol": -0.21, "RPBE": -0.19}, {"member": "coincidence interface of RuAl(110) with Ti-terminated TiN(111)", "r²SCAN": -0.11, "PBEsol": -0.15, "RPBE": -0.11}, {"member": "coincidence interface of RuAl(110) with hcp Co(0001)"}]}]}